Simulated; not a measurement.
{"formula": "Cu2MoTe4", "space_group": "I-42m", "property": "Seebeck coefficient against doping and temperature", "of": {"carriers": "holes"}, "method": {"name": "Boltzmann equation at a constant relaxation time, on HSE06's bands with spin–orbit coupling, as our own script fitted them to its levels and r²SCAN's", "program": "The DFT code and BoltzTraP2 26.3.1", "known_error": "In our tests on 16 doped crystals with gaps under 1 eV in r²SCAN, it missed 66 measured coefficients by 20 μV/K in the median, and nine in ten by under 70."}, "notes": ["BoltzTraP2 interpolated the bands from 144 k-points that symmetry leaves distinct, and misses further points near the edges by about 2 meV.", "Each mass is that of one parabolic band with as many holes and the same conductivity or Seebeck coefficient. Those are of the holes alone, and count the undoped crystal's own among them.", "The values without an axis are for grains of all orientations side by side.", "While one sign of carrier conducts, the coefficient depends on how the relaxation time changes with energy, and not on its length. The second set of values has scattering in proportion to the density of states, which in doped crystals missed measurements by more, nearly always falling short, and sometimes had the wrong sign.", "Doping only moves the Fermi level in the static crystal's bands, which is crude at 10²¹ per cm³. Phonon drag and polarons are left out, and whether the crystal can be so doped or so heated isn't calculated.", "The remaining notes are on the crystal's structure and ground state.", "r²SCAN+rVV10 puts Cu's and Ag's filled d levels too high, so such a compound's gap is typically 0.6 to 1.1 eV too narrow, and can close."], "caution": "Some of these results are doubtful; see the notes after them.", "values": {"net_doping_per_cm3": [1e+18, 1e+19, 1e+20, 1e+21], "seebeck_coefficient_microvolt_per_K": {"300 K": [450, 257, 106, 38], "600 K": [551, 362, 183, 74], "900 K": [285, 403, 242, 105]}, "seebeck_coefficient_with_scattering_by_density_of_states_microvolt_per_K": {"300 K": [390, 197, 45, 4], "600 K": [479, 286, 110, 11], "900 K": [388, 337, 160, 28]}, "seebeck_coefficient_by_axis_microvolt_per_K": {"a": {"300 K": [458, 265, 115, 35], "600 K": [563, 373, 192, 69], "900 K": [325, 414, 247, 100]}, "c": {"300 K": [427, 232, 64, 67], "600 K": [502, 314, 134, 117], "900 K": [105, 346, 211, 142]}}, "conductivity_over_relaxation_time_1e18_per_ohm_m_s": {"300 K": [0.059, 0.58, 5.0, 31], "600 K": [0.05, 0.49, 4.4, 31], "900 K": [0.15, 0.44, 3.9, 29]}, "conductivity_over_relaxation_time_by_axis_1e18_per_ohm_m_s": {"a": {"300 K": [0.066, 0.66, 6.1, 43], "600 K": [0.06, 0.59, 5.6, 41], "900 K": [0.18, 0.56, 5.0, 38]}, "c": {"300 K": [0.045, 0.43, 2.9, 8.1], "600 K": [0.028, 0.27, 2.1, 9.6], "900 K": [0.08, 0.2, 1.6, 10]}}, "undoped_seebeck_coefficient_microvolt_per_K": {"600 K": 277, "900 K": 206}, "undoped_seebeck_coefficient_with_scattering_by_density_of_states_microvolt_per_K": {"600 K": 511, "900 K": 374}, "undoped_seebeck_coefficient_by_axis_microvolt_per_K": {"a": {"600 K": 322, "900 K": 255}, "c": {"600 K": 113, "900 K": 1}}, "undoped_conductivity_over_relaxation_time_1e18_per_ohm_m_s": {"600 K": 0.0067, "900 K": 0.13}, "undoped_conductivity_over_relaxation_time_by_axis_1e18_per_ohm_m_s": {"a": {"600 K": 0.0079, "900 K": 0.16}, "c": {"600 K": 0.0044, "900 K": 0.076}}, "undoped_carriers_of_each_sign_per_cm3": {"600 K": 9.7e+16, "900 K": 2.3e+18}, "fermi_level_below_the_valence_band_top_eV": {"300 K": [-0.07, -0.01, 0.09, 0.33], "600 K": [-0.21, -0.08, 0.06, 0.31], "900 K": [-0.29, -0.19, 0.0, 0.28]}, "conductivity_mass_in_electron_masses": {"300 K": [0.48, 0.48, 0.56, 0.9], "600 K": [0.57, 0.58, 0.63, 0.92], "900 K": [0.68, 0.68, 0.72, 0.97]}, "seebeck_mass_in_electron_masses": {"300 K": [0.71, 0.72, 0.83, 1.3], "600 K": [0.83, 0.83, 0.89, 1.3], "900 K": [0.94, 0.95, 0.99, 1.3]}, "highest_power_factor_over_relaxation_time_1e10_W_per_m_K2_s": {"300 K": 5.6, "600 K": 17, "900 K": 32}, "doping_at_that_power_factor_per_cm3": {"300 K": 1e+20, "600 K": 1e+21, "900 K": 1e+21}, "seebeck_coefficient_at_that_power_factor_microvolt_per_K": {"300 K": 101, "600 K": 74, "900 K": 105}, "with_a_coefficient_of_at_least_100_microvolt_per_K": {"highest_power_factor_over_relaxation_time_1e10_W_per_m_K2_s": {"600 K": 16}, "doping_at_that_power_factor_per_cm3": {"600 K": 2e+20}, "seebeck_coefficient_at_that_power_factor_microvolt_per_K": {"600 K": 133}}, "gap_of_these_bands_eV": 0.71}, "structure": {"cell": {"a": 5.726, "c": 11.769}, "sites": [["Cu", "4c", 0, 0.5, 0], ["Mo", "2a", 0, 0, 0], ["Te", "8i", 0.2514, 0.2514, 0.1331]], "relaxed_in": "r²SCAN+rVV10", "starting_structure": "a guess, made by putting other elements into a structure that a learned potential had relaxed, and scaling its cell"}, "ground_state": {"method": "r²SCAN+rVV10", "program": "dft", "energy_above_hull_meV_per_atom": 53, "magnetic_order": "none"}, "notes_on_the_results": {"notes": ["The bands are r²SCAN's, corrected by a fit to HSE06's own levels at 41 k-points. Near the edges the fit misses a point that is left out of it by about 8 meV, on average.", "The bands have a gap of 0.71 eV, against a gap of 0.42 eV in r²SCAN with spin–orbit coupling. HSE06 was made self-consistent on a thin k-mesh, which can widen a narrow gap by about 0.05 eV.", "Within 0.3 eV of their top, the valence bands have maxima at the zone-boundary point k = (0.5, 0.5, 0) (2 valleys) and at the zone-boundary point k = (0.5, 0.5, 0) (2 valleys, 0.27 eV lower). Here k is in the reciprocal axes of the conventional cell. Near the conduction band's bottom the fit misses one of HSE06's own levels by 28 meV. Valleys with a barrier of under 15 meV between them count as one.", "The undoped crystal's own electrons and holes change the coefficient by 10 μV/K or more up to 10¹⁹ per cm³ at 900 K, and the second set's often at heavier doping and lower temperature too. Those values hang on the gap, and on giving electrons and holes the same relaxation time.", "The undoped values hang on the gap, and the coefficient above all on the assumption that electrons and holes have the same relaxation time. At 600 K they hold only for a perfect crystal, since a real one's defects can outnumber so few carriers. At 300 K the gap is too wide for the sums to give them.", "The highest power factor is sought among the dopings of 10¹⁷ to 10²¹ per cm³ that give the coefficient the carriers' own sign, and leave the Fermi level within 0.5 eV of the gap. At 600 and 900 K it is still rising at one of those limits. At 600 K its coefficient is under 100 μV/K in size, so the carriers' own conduction of heat would leave a poor thermoelectric."]}, "run_times": {"this_property": ["r²SCAN single point, 2 runs (7 atoms): 9 s (75 k-points) and 15 s (200 k-points) on 4 vCPUs (AMD EPYC).", "r²SCAN single point with band energies, 2 runs (7 atoms, 147 k-points): 12 s (bands at 7 k-points) and 22 s (bands at 71 k-points) on 4 vCPUs (AMD EPYC).", "r²SCAN+SOC single point with band energies, 4 runs (7 atoms, 5×5×5 k-mesh): from 15 s (bands at 34 k-points) to 88 s (bands at 105 k-points) on 16 vCPUs (Intel Xeon), summing to 2.4 min.", "r²SCAN+SOC single point with band energies, 2 runs (7 atoms, 5×5×5 k-mesh): 40 s (bands at 5 k-points) and 40 s (bands at 7 k-points) on 4 vCPUs (Intel Xeon).", "Gaussian-process model of a hybrid's correction to the bands, 3 runs: 1 to 2 s each on 4 vCPUs (AMD EPYC), summing to 5 s.", "HSE06+SOC single point with band energies, 2 runs (7 atoms, 16 k-points, light settings): 2.9 min (bands at 16 k-points) and 4.0 min (bands at 20 k-points) on 16 vCPUs (Intel Xeon).", "BoltzTraP2, band interpolation and Boltzmann transport (7 atoms, 16 bands, 144 irreducible k-points): 7 s on 4 vCPUs (AMD EPYC).", "BoltzTraP2, band interpolation and search for valleys (7 atoms, 16 bands, 144 irreducible k-points): 3 s on 4 vCPUs (AMD EPYC).", "Together these used 2.7 vCPU-hours."]}}